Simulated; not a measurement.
{"series": "Pairs of Si on a site of Hf with a defect on a site of O in polar Hf0.5Zr0.5O2 with its cations ordered, at the charge +1", "what_changes": "the partner", "about": "These values are gathered from the members' own records, and the series may have further members that aren't given here. A pair of members is compared in the methods that have both. The methods disagree on it if two put it in opposite orders, each by more than any stated margin, and it's otherwise too close to tell if one is within that margin. Signs are counted likewise. A percentage is null where the mean size is within the margin. Agreement between methods doesn't show that they're right.", "quantities": [{"quantity": "the relaxation volume with the Fermi level tied to the conduction band's edge, in Å³", "methods_and_checks": ["Plane-wave PAW DFT, from supercells' stresses, with each method on its own lattice. Against measurements, and as a share of their mean size, HSE06 missed the volumes of 12 dopants in Si, Ge, GaAs and diamond by 20% on average, the pressure shifts of 16 levels in Si, Ge, GaAs and InP by 19%, and the traceless dipoles of 6 defects in Si and diamond by 26%, with every clear sign right. Most of those levels' shifts are largely the band's own. No other host was checked, and so no oxide or nitride."], "members": [{"member": "C on a site of O", "HSE06": 5.8, "DD-r²SCAN": 6.1, "r²SCAN": 6.3}, {"member": "F on a site of O", "HSE06": 6.7, "DD-r²SCAN": 6.7, "r²SCAN": 7.0}], "agreement": {"margin": 0.7, "all methods": {"on_each_member's_sign": {"agree": 2, "disagree": 0}, "on_each_pair's_order": {"agree": 0, "disagree": 0, "too_close_to_tell": 1}}, "DD-r²SCAN against HSE06": {"on_each_member's_sign": {"agree": 2, "disagree": 0}, "on_each_pair's_order": {"agree": 0, "disagree": 0, "too_close_to_tell": 1}, "mean_difference": 0.15, "mean_absolute_difference_as_percent_of_the_mean_size": 2.4, "mean_absolute_difference_in_changes_between_members_as_percent_of_their_mean_size": 33.3}, "r²SCAN against HSE06": {"on_each_member's_sign": {"agree": 2, "disagree": 0}, "on_each_pair's_order": {"agree": 0, "disagree": 0, "too_close_to_tell": 1}, "mean_difference": 0.4, "mean_absolute_difference_as_percent_of_the_mean_size": 6.4, "mean_absolute_difference_in_changes_between_members_as_percent_of_their_mean_size": 22.2}}}]}